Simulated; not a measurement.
{"material": "R-3m CdCl₂(0001) on C2/c Nb₂O₅(111)", "family": "junctions of semiconductors and insulators", "design": {"substrate": "Nb2O5", "film": "CdCl2", "fit": 1}, "method": "One abrupt interface between two stoichiometric slabs in vacuum, at 0 K, with the film strained to the substrate. Indices are on the axes of each space group's standard setting. Each crystal was relaxed beforehand in r²SCAN+rVV10 in VASP. The learned potential PET-MAD ranked its faces and endings, and with D3 chose the arrangement, and but for magnetic metals and some other magnets set the film's thinning and inner displacements and each slab's far face, which DFT holds as they are. r²SCAN+rVV10 in our DFT code (PAW, 480 eV, dipole correction) relaxed up to 6 Å on each side of the interface, and the same atoms of each slab alone, for up to three pairs of endings. The values are those of the pair with the highest work of separation less the cost of its two cuts, which is the potential's less what the bare slabs gain in DFT. Band edges are those of the unstrained bulk crystals in HSE06, plus any spin–orbit shift from r²SCAN in VASP, lined up by the atoms' potentials in each slab's middle, and followed to the interface along any field there.", "check_against_measurements": {"summary": "The valence offsets were compared with published measurements on 103 pairs, whatever face was measured, and the conduction offsets on 40, many of them derived from measured gaps. They were 0.91 and 0.93 eV off (root mean square). Half of the valence offsets were within 0.38 eV, but 19 missed by over 1 eV, and the worst by 3.9 eV. Sorted afterwards, those with a face that is said to be made neutral by a partly filled plane, or with a warning of a field, did no better than predicting no change, and those with a gap of over 6 eV were about 1.2 eV off. The work and the dipole are unchecked. About a fifth of the library was added after this comparison: most of its magnets, ordered alloys and semimetals, every crystal of over 24 atoms, and those with Pr, Nd or a noble gas.", "properties": {"valence offset": {"bar": "missed, with a mean error in a change of 0.92 eV, against a bar of 0.35 and 1.76 for predicting no change", "least_change_taken_as_resolved": "0.95 eV"}, "conduction offset": {"bar": "missed, with a mean error in a change of 0.70 eV, against a bar of 0.35 and 1.42 for predicting no change", "least_change_taken_as_resolved": "0.95 eV"}}}, "known_limit": "Our DFT code often warns that a k-mesh, which is shifted off Γ, lacks the crystal's symmetry. For 107 bulk crystals with that warning, the HSE06 gaps were within 0.1 eV of VASP's. Its effect on the slabs is untested.", "warnings": ["Nothing tests how far the two crystals would react in time, or whether this interface could be grown. Other faces, endings or oxygen contents can give very different values."], "substrate": {"formula": "Nb2O5", "space_group": "C2/c", "lattice_lengths_A": [12.77, 4.868, 5.545], "face": "(111)", "cells_in_the_ending": 1, "outer_planes_before_relaxing": "O₂, O₂ at 0.7 Å, Nb₂ at 0.9 Å, O₂ at 1.3 Å", "on_the_relaxed_bare_face": "each element's outermost atom lies at a depth of 0.0 Å for O and 0.8 Å for Nb", "hse06_gap_eV": 4.11, "r2scan_rvv10_gap_without_spin_orbit_coupling_eV": 3.09, "spin_orbit_coupling_included": true, "bare_ionisation_energy_eV": 8.3, "bare_electron_affinity_eV": 4.19}, "film": {"formula": "CdCl2", "space_group": "R-3m", "lattice_lengths_A": [3.84, 3.84, 17.376], "face": "(0001)", "cells_in_the_ending": 1, "outer_planes_before_relaxing": "Cl, Cd at 1.4 Å, Cl at 2.9 Å", "on_the_relaxed_bare_face": "each element's outermost atom lies at a depth of 0.0 Å for Cl and 1.5 Å for Cd", "note": "The lattice lengths are the unstrained crystal's, and the bare levels the strained film's.", "hse06_gap_eV": 4.86, "r2scan_rvv10_gap_without_spin_orbit_coupling_eV": 4.06, "spin_orbit_coupling_included": true, "bare_ionisation_energy_eV": 8.79, "bare_electron_affinity_eV": 3.93}, "fit": "4 cells of CdCl₂(0001) on 1 of Nb₂O₅(111), with [10-10] along [1-10], in 50.3 Å² and 132 atoms; the film is strained by +3.6% and −4.9% in the plane and +1.0% along its normal", "values": {"valence_offset_eV": -0.81, "conduction_offset_eV": -0.06, "work_of_separation_J_per_m2": 0.28, "shortest_distance_across_A": 2.99, "interface_dipole_eV": -0.32, "alignment": "between types I and II, as the two conduction edges are nearly level"}, "standard_errors": {}, "definitions": {"valence_offset_eV": "The film's valence edge less the substrate's.", "conduction_offset_eV": "The film's conduction edge less the substrate's.", "work_of_separation_J_per_m2": "The energy to part the interface into two relaxed slabs, with the film still strained.", "shortest_distance_across_A": "The shortest distance between an atom of the substrate and one of the film.", "interface_dipole_eV": "How far joining raises the film's levels against the substrate's, from where a common vacuum level puts them."}, "search": ["the learned potential PET-MAD, with D3's dispersion, relaxed 32 placings, and has a work of separation of 0.26 J/m² for this one", "Nb₂O₅ ends, before relaxing and in one cell of its face, in O₂, O₂ at 0.7 Å, Nb₂ at 0.9 Å, O₂ at 1.3 Å", "CdCl₂ ends, before relaxing and in one cell of its face, in Cl, Cd at 1.4 Å, Cl at 2.9 Å"], "other_endings": [], "bonding": "shortest distance across 2.99 Å (Cl–O, the film's atom first); contacts within 1.17 times their covalent radii and 0.7 Å of both atoms' shortest: none", "structure": {"cell_A": [[6.833, 0.0, 0.0], [-0.388, 7.368, 0.0], [0.0, 0.0, 56.0]], "symbols": "O O O O Nb Nb O O Nb Nb O O O O O O O O Nb Nb O O Nb Nb O O O O O O O O Nb Nb O O Nb Nb O O O O O O O O Nb Nb O O Nb Nb O O O O O O O O Nb Nb O O Nb Nb O O O O O O O O Nb Nb O O Nb Nb O O O O Cl Cd Cl Cl Cd Cl Cl Cd Cl Cl Cd Cl Cl Cd Cl Cl Cd Cl Cl Cd Cl Cl Cd Cl Cl Cd Cl Cl Cd Cl Cl Cd Cl Cl Cd Cl Cl Cd Cl Cl Cd Cl Cl Cd Cl Cl Cd Cl", "substrate_atoms": 84, "positions_from_the_learned_potential_A": [[-0.25, 6.37, 6.92], [2.69, 7.03, 7.07], [1.67, 4.18, 7.5], [4.66, 4.44, 7.68], [-0.2, 4.58, 7.73], [6.73, 0.65, 7.92], [6.51, 2.4, 7.37], [3.4, 2.09, 8.36], [3.18, 3.86, 8.66], [3.29, 0.1, 8.71], [5.26, 0.16, 8.87], [1.31, 0.68, 9.11], [-0.06, 5.03, 9.43], [2.54, 5.73, 9.61], [1.75, 3.26, 10.26], [4.32, 3.9, 10.4], [3.35, 1.0, 10.89], [6.3, 1.6, 11.13], [1.4, 1.61, 11.18], [1.27, 5.21, 11.18], [0.85, 6.93, 11.49], [4.81, 6.37, 11.7], [4.86, 0.74, 12.06], [4.72, 4.37, 12.1], [-0.21, 4.36, 12.07], [2.69, 5.0, 12.43], [1.72, 2.1, 12.86], [4.29, 2.68, 12.99], [3.5, 0.21, 13.61], [6.07, 0.79, 13.73], [4.71, 5.26, 14.16], [0.79, 5.88, 14.45], [2.71, 5.88, 14.46], [2.93, 2.14, 14.52], [2.59, 3.87, 14.89], [6.55, 3.27, 15.01], [6.21, 5.0, 15.38], [6.43, 1.26, 15.44], [1.51, 1.26, 15.45], [4.43, 1.88, 15.74], [3.07, 6.35, 16.16], [5.63, 6.93, 16.29], [4.85, 4.45, 16.91], [0.58, 5.03, 17.04], [6.44, 2.13, 17.47], [2.53, 2.76, 17.76], [4.44, 2.75, 17.77], [4.28, 6.38, 17.82], [4.33, 0.75, 18.19], [1.45, 0.14, 18.32], [1.11, 1.87, 18.69], [0.94, 5.5, 18.74], [2.86, 5.5, 18.75], [5.77, 6.12, 19.04], [4.8, 3.22, 19.47], [0.54, 3.8, 19.6], [6.58, 1.33, 20.22], [2.32, 1.91, 20.34], [0.96, 6.38, 20.77], [3.86, 7.01, 21.14], [5.76, 7.0, 21.1], [6.01, 3.27, 21.14], [5.67, 5.01, 21.5], [2.8, 4.46, 21.73], [2.38, 6.18, 22.05], [2.64, 2.39, 22.03], [4.57, 2.42, 22.08], [0.68, 3.02, 22.32], [6.53, 0.1, 22.8], [2.26, 0.75, 22.92], [1.09, 5.64, 23.6], [3.68, 6.4, 23.8], [2.73, 3.31, 24.09], [5.6, 3.85, 24.4], [0.74, 3.89, 24.5], [0.8, 0.14, 24.53], [0.59, 1.91, 24.82], [4.34, 1.61, 25.84], [4.11, 3.37, 25.33], [3.8, 6.85, 25.51], [5.8, 6.92, 25.54], [1.92, 7.2, 25.68], [1.08, 4.27, 26.13], [3.89, 5.05, 26.26], [1.87, 5.05, 49.08], [4.14, 5.04, 47.62], [3.08, 3.18, 46.16], [4.24, 5.13, 43.2], [3.18, 3.27, 41.74], [1.93, 5.1, 40.29], [3.2, 3.29, 37.35], [1.95, 5.11, 35.9], [4.21, 5.1, 34.44], [2.05, 5.19, 31.43], [0.97, 3.34, 29.97], [3.27, 3.24, 28.61], [2.06, 1.37, 49.08], [4.33, 1.35, 47.62], [2.88, 6.86, 46.16], [4.43, 1.44, 43.2], [2.99, 6.96, 41.74], [2.13, 1.41, 40.29], [3.0, 6.97, 37.35], [2.14, 1.43, 35.9], [4.4, 1.41, 34.44], [2.22, 1.51, 31.47], [0.77, 7.04, 30.02], [3.11, 7.0, 28.6], [5.19, 6.89, 49.08], [0.62, 6.88, 47.62], [6.4, 5.02, 46.16], [0.72, 6.97, 43.2], [6.5, 5.11, 41.74], [5.25, 6.94, 40.29], [6.52, 5.13, 37.35], [5.27, 6.96, 35.9], [0.7, 6.94, 34.44], [5.37, 7.04, 31.52], [4.32, 5.15, 30.06], [6.52, 5.19, 28.61], [5.38, 3.21, 49.08], [0.82, 3.19, 47.62], [6.59, 1.33, 46.16], [0.92, 3.29, 43.2], [6.7, 1.43, 41.74], [5.45, 3.26, 40.29], [6.71, 1.44, 37.35], [5.46, 3.27, 35.9], [0.89, 3.26, 34.44], [5.58, 3.35, 31.51], [4.53, 1.48, 30.1], [6.75, 1.48, 28.56]], "relaxed_positions_A": [[-0.25, 6.37, 6.92], [2.69, 7.03, 7.07], [1.67, 4.18, 7.5], [4.66, 4.44, 7.68], [-0.2, 4.58, 7.73], [6.73, 0.65, 7.92], [6.51, 2.4, 7.37], [3.4, 2.09, 8.36], [3.18, 3.86, 8.66], [3.29, 0.1, 8.71], [5.26, 0.16, 8.87], [1.31, 0.68, 9.11], [-0.06, 5.03, 9.43], [2.54, 5.73, 9.61], [1.75, 3.26, 10.26], [4.32, 3.9, 10.4], [3.35, 1.0, 10.89], [6.3, 1.6, 11.13], [1.4, 1.61, 11.18], [1.27, 5.21, 11.18], [0.85, 6.93, 11.49], [4.81, 6.37, 11.7], [4.86, 0.74, 12.06], [4.72, 4.37, 12.1], [-0.21, 4.36, 12.07], [2.69, 5.0, 12.43], [1.72, 2.1, 12.86], [4.29, 2.68, 12.99], [3.5, 0.21, 13.61], [6.07, 0.79, 13.73], [4.71, 5.26, 14.16], [0.79, 5.88, 14.45], [2.71, 5.88, 14.46], [2.93, 2.14, 14.52], [2.59, 3.87, 14.89], [6.55, 3.27, 15.01], [6.21, 5.0, 15.38], [6.43, 1.26, 15.44], [1.51, 1.26, 15.45], [4.43, 1.88, 15.74], [3.07, 6.35, 16.16], [5.63, 6.93, 16.29], [4.85, 4.45, 16.91], [0.58, 5.03, 17.04], [6.44, 2.13, 17.47], [2.53, 2.76, 17.76], [4.44, 2.75, 17.77], [4.28, 6.38, 17.82], [4.33, 0.75, 18.19], [1.45, 0.14, 18.32], [1.11, 1.87, 18.69], [0.94, 5.5, 18.74], [2.86, 5.5, 18.75], [5.77, 6.12, 19.04], [4.8, 3.22, 19.47], [0.54, 3.8, 19.6], [6.58, 1.33, 20.22], [2.32, 1.91, 20.34], [0.96, 6.38, 20.77], [3.85, 7.02, 21.12], [5.75, 7.0, 21.09], [6.01, 3.26, 21.14], [5.67, 5.01, 21.5], [2.8, 4.45, 21.72], [2.38, 6.17, 22.04], [2.65, 2.39, 22.03], [4.58, 2.4, 22.08], [0.68, 3.01, 22.32], [6.53, 0.09, 22.8], [2.26, 0.75, 22.93], [1.1, 5.63, 23.59], [3.69, 6.38, 23.78], [2.73, 3.31, 24.07], [5.59, 3.86, 24.4], [0.73, 3.88, 24.49], [0.82, 0.14, 24.52], [0.6, 1.92, 24.83], [4.35, 1.61, 25.81], [4.1, 3.38, 25.32], [3.81, 6.84, 25.48], [5.82, 6.9, 25.52], [1.93, 7.19, 25.68], [1.09, 4.27, 26.12], [3.89, 5.05, 26.25], [1.86, 5.03, 49.05], [4.13, 5.02, 47.59], [3.07, 3.16, 46.13], [4.23, 5.11, 43.17], [3.18, 3.25, 41.71], [1.93, 5.08, 40.26], [3.19, 3.27, 37.32], [1.94, 5.1, 35.87], [4.2, 5.08, 34.41], [2.05, 5.19, 31.42], [0.97, 3.35, 29.95], [3.27, 3.24, 28.59], [2.06, 1.35, 49.05], [4.32, 1.33, 47.59], [2.88, 6.84, 46.13], [4.43, 1.43, 43.17], [2.98, 6.94, 41.71], [2.12, 1.4, 40.26], [3.0, 6.95, 37.32], [2.13, 1.41, 35.87], [4.4, 1.4, 34.41], [2.22, 1.51, 31.45], [0.77, 7.04, 29.99], [3.11, 7.01, 28.58], [5.18, 6.88, 49.05], [0.62, 6.86, 47.59], [6.39, 5.0, 46.13], [0.72, 6.95, 43.17], [6.5, 5.1, 41.71], [5.25, 6.92, 40.26], [6.51, 5.11, 37.32], [5.26, 6.94, 35.87], [0.69, 6.92, 34.41], [5.38, 7.03, 31.5], [4.32, 5.16, 30.03], [6.51, 5.19, 28.59], [5.38, 3.19, 49.05], [0.81, 3.18, 47.59], [6.59, 1.32, 46.13], [0.91, 3.27, 43.17], [6.69, 1.41, 41.71], [5.44, 3.24, 40.26], [6.7, 1.43, 37.32], [5.45, 3.25, 35.87], [0.88, 3.24, 34.41], [5.59, 3.36, 31.49], [4.53, 1.48, 30.09], [6.75, 1.48, 28.53]], "largest_force_eV_per_A": 0.023}, "run_times": ["structure search with the learned potential PET-MAD and D3 (132 atoms): 429 s on 16 vCPUs (AMD EPYC).", "r²SCAN+rVV10 potentials and edges of a bulk crystal in our DFT code, 2 runs (3 to 14 atoms): 5 to 8 s each on 16 vCPUs (AMD EPYC, Intel Xeon).", "HSE06 band edges of a bulk crystal in our DFT code, 2 runs (3 to 14 atoms): 5 to 19 s each on 16 vCPUs (AMD EPYC, Intel Xeon).", "r²SCAN+rVV10 relaxation of a slab in our DFT code, 3 runs (48 to 132 atoms): 28 to 193 s each on 16 vCPUs (AMD EPYC, Intel Xeon).", "r²SCAN+rVV10 single point of a slab in our DFT code, 3 runs (48 to 132 atoms): 20 to 152 s each on 16 vCPUs (AMD EPYC)."]}